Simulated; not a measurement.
{"material": "Fm-3m TaN(100) on I-42d CuAlSe₂(110)", "family": "metals on semiconductors and insulators", "design": {"substrate": "CuAlSe2", "film": "TaN Fm-3m", "fit": 1}, "method": "One abrupt interface between two stoichiometric slabs in vacuum, at 0 K, with the film strained to the substrate. Indices are on the axes of each space group's standard setting. Each crystal was relaxed beforehand in r²SCAN+rVV10 in VASP. The learned potential PET-MAD ranked its faces and endings, and with D3 chose the arrangement, and but for magnetic metals and some other magnets set the film's thinning and inner displacements and each slab's far face, which DFT holds as they are. r²SCAN+rVV10 in our DFT code (PAW, 480 eV, dipole correction) relaxed up to 6 Å on each side of the interface, and the same atoms of each slab alone, for up to three pairs of endings. The values are those of the pair with the highest work of separation less the cost of its two cuts, which is the potential's less what the bare slabs gain in DFT. Band edges are those of the unstrained bulk crystals in HSE06, plus any spin–orbit shift from r²SCAN in VASP, lined up by the atoms' potentials in each slab's middle, and followed to the interface along any field there.", "check_against_measurements": {"summary": "The barriers were compared with published measurements on 249 pairs, whatever face was measured and with a pair's two barriers related by its measured gap, and were 0.45 eV off for electrons and 0.53 for holes (root mean square), with the largest misses on wide gaps. Their differences between two substrates under one metal beat predicting none, though for electrons only narrowly without the gaps of over 5 eV, but those between two metals on one substrate didn't: they were 0.44 eV off against 0.38, though 70% of those measured at 0.2 eV or more had the right sign. The works were compared with those of 62 pairs, mostly from liquid drops on ceramics or glass and then raised by 28% (the median by which the solid metals' calculated surface energies exceed their liquids' measured surface tensions), and were 0.76 J/m² too high on average, most of all on nitrides, SiC and diamond, and their differences were worse than predicting none (1.04 against 0.54 J/m²). The dipole is unchecked. Where two metals' barriers were calculated to differ by 0.65 eV or more, the measured difference was typically a third of that, so a ranking of metals is the calculation's, and may not hold in real contacts. The 25 electron barriers that were calculated at 0.6 eV or less, with 1.5 eV or more for holes, were 0.5 eV too low on average. About a fifth of the library was added after this comparison: most of its magnets, ordered alloys and semimetals, every crystal of over 24 atoms, and those with Pr, Nd or a noble gas. Eleven electron barriers with those metals, seven of them Cr's, were then 0.77 eV off, or 0.43 without Cr on BN, which was 2.2 eV too low. Three more were stopped unfinished.", "properties": {"electron barrier": {"bar": "missed, with an error in a change of substrate of 0.63 eV, against a bar of 0.40 and 1.31 for predicting no change", "least_change_taken_as_resolved": "0.65 eV"}, "hole barrier": {"bar": "missed, with an error in a change of substrate of 0.80 eV, against a bar of 0.40 and 1.71 for predicting no change", "least_change_taken_as_resolved": "0.8 eV"}}, "failed": {"a barrier's change between two metals on one substrate": "an error of 0.44 eV, against a bar of 0.40 and 0.38 for predicting no change", "work of separation": "an error in a change of 1.04 J/m², against a bar of 0.45 and 0.54 for predicting no change"}}, "known_limit": "Against measurements of liquid metals on crystals with a gap, this method's works of separation did worse than predicting no change. They are those of ideal, clean faces, and can be many times the measured ones, above all on diamond, SiC and nitrides. Our DFT code often warns that a k-mesh, which is shifted off Γ, lacks the crystal's symmetry. For 107 bulk crystals with that warning, the HSE06 gaps were within 0.1 eV of VASP's. Its effect on the slabs is untested.", "warnings": ["Nothing tests how far the two crystals would react in time, or whether this interface could be grown. Other faces, endings or oxygen contents can give very different values."], "substrate": {"formula": "CuAlSe2", "space_group": "I-42d", "lattice_lengths_A": [5.575, 5.575, 11.013], "face": "(110)", "cells_in_the_ending": 1, "outer_planes_before_relaxing": "CuAlSe₂, CuAlSe₂ at 2.0 Å", "on_the_relaxed_bare_face": "each element's outermost atom lies at a depth of 0.0 Å for Se, 1.0 Å for Cu and 1.1 Å for Al", "hse06_gap_eV": 2.31, "r2scan_rvv10_gap_without_spin_orbit_coupling_eV": 1.52, "spin_orbit_coupling_included": true, "bare_ionisation_energy_eV": 6.0, "bare_electron_affinity_eV": 3.69}, "film": {"formula": "TaN", "space_group": "Fm-3m", "lattice_lengths_A": [4.389, 4.389, 4.389], "face": "(100)", "cells_in_the_ending": 1, "outer_planes_before_relaxing": "TaN, TaN at 2.2 Å", "on_the_relaxed_bare_face": "each element's outermost atom lies at a depth of 0.0 Å for N and 0.4 Å for Ta", "note": "The lattice lengths are the unstrained crystal's, and the bare levels the strained film's.", "bare_work_function_eV": 2.98}, "fit": "9 cells of TaN(100) on 2 of CuAlSe₂(110), with [01-3] along [1-11], in 86.8 Å² and 204 atoms; the film is strained by +2.9% and −2.7% in the plane and +0.2% along its normal", "values": {"electron_barrier_eV": 0.94, "hole_barrier_eV": 1.37, "work_of_separation_J_per_m2": 1.15, "shortest_distance_across_A": 1.83, "interface_dipole_eV": -1.66}, "standard_errors": {}, "definitions": {"electron_barrier_eV": "The substrate's conduction edge less the Fermi level.", "hole_barrier_eV": "The Fermi level less the substrate's valence edge.", "work_of_separation_J_per_m2": "The energy to part the interface into two relaxed slabs, with the film still strained.", "shortest_distance_across_A": "The shortest distance between an atom of the substrate and one of the film.", "interface_dipole_eV": "How far joining raises the film's levels against the substrate's, from where a common vacuum level puts them."}, "search": ["the learned potential PET-MAD, with D3's dispersion, relaxed 32 placings, and has a work of separation of 0.93 J/m² for this one", "CuAlSe₂ ends, before relaxing and in one cell of its face, in CuAlSe₂, CuAlSe₂ at 2.0 Å", "TaN ends, before relaxing and in one cell of its face, in TaN, TaN at 2.2 Å"], "other_endings": [], "bonding": "shortest distance across 1.83 Å (N–Al, the film's atom first); contacts within 1.17 times their covalent radii and 0.7 Å of both atoms' shortest: N–Al 1.2 per nm² at 1.83 Å, Ta–Al 1.2 per nm² at 2.72 Å, Ta–Se 6.9 per nm² at 2.76–3.36 Å, Ta–Cu 2.3 per nm² at 3.12–3.44 Å", "structure": {"cell_A": [[6.772, 0.0, 0.0], [2.408, 12.822, 0.0], [0.0, 0.0, 50.4]], "symbols": "Se Cu Al Se Se Cu Al Se Se Cu Al Se Se Cu Al Se Se Cu Al Se Se Cu Al Se Se Cu Al Se Se Cu Al Se Se Cu Al Se Se Cu Al Se Se Cu Al Se Se Cu Al Se Se Cu Al Se Se Cu Al Se Se Cu Al Se Se Cu Al Se Se Cu Al Se Se Cu Al Se Se Cu Al Se Se Cu Al Se Se Cu Al Se Se Cu Al Se Se Cu Al Se Se Cu Al Se Ta N Ta N Ta N Ta N Ta N Ta N Ta N Ta N Ta N Ta N Ta N Ta N Ta N Ta N Ta N Ta N Ta N Ta N Ta N Ta N Ta N Ta N Ta N Ta N Ta N Ta N Ta N Ta N Ta N Ta N Ta N Ta N Ta N Ta N Ta N Ta N Ta N Ta N Ta N Ta N Ta N Ta N Ta N Ta N Ta N Ta N Ta N Ta N Ta N Ta N Ta N Ta N Ta N Ta N", "substrate_atoms": 96, "positions_from_the_learned_potential_A": [[3.43, 2.43, 7.22], [5.29, 3.4, 8.23], [3.07, 0.43, 8.26], [5.69, 5.7, 7.62], [2.34, 5.48, 9.55], [2.54, 2.91, 9.36], [9.13, 12.81, 9.57], [6.88, 2.39, 9.62], [5.7, 5.61, 11.55], [5.8, 12.8, 11.48], [5.72, 3.22, 11.53], [3.46, 2.4, 11.56], [6.8, 2.41, 13.5], [6.77, 0.0, 13.51], [2.3, 3.21, 13.51], [2.32, 5.6, 13.52], [3.41, 2.4, 15.48], [5.68, 3.21, 15.48], [3.39, 0.0, 15.48], [5.71, 5.62, 15.49], [2.33, 5.62, 17.45], [2.3, 3.21, 17.46], [6.77, 0.0, 17.46], [6.8, 2.4, 17.46], [5.7, 5.6, 19.42], [3.39, 0.0, 19.43], [5.68, 3.21, 19.43], [3.42, 2.41, 19.43], [6.8, 2.41, 21.39], [6.77, 0.0, 21.4], [2.3, 3.21, 21.4], [2.32, 5.6, 21.41], [3.41, 2.4, 23.36], [5.68, 3.21, 23.37], [3.39, 0.0, 23.37], [5.71, 5.62, 23.38], [2.39, 5.55, 25.27], [2.26, 3.14, 25.33], [9.17, 12.8, 25.36], [6.76, 2.37, 25.34], [5.82, 5.59, 27.19], [5.76, 12.8, 27.44], [5.52, 3.21, 27.21], [3.3, 2.39, 27.36], [6.6, 2.63, 29.23], [6.25, 0.29, 29.12], [2.25, 3.23, 29.42], [2.17, 5.69, 29.39], [8.02, 8.85, 7.22], [3.1, 9.81, 8.23], [7.66, 6.84, 8.26], [3.5, 12.11, 7.62], [6.93, 11.89, 9.55], [7.13, 9.32, 9.36], [4.54, 6.4, 9.57], [4.7, 8.8, 9.62], [3.52, 12.02, 11.55], [1.21, 6.39, 11.48], [3.53, 9.63, 11.53], [8.05, 8.81, 11.56], [4.62, 8.82, 13.5], [4.59, 6.41, 13.51], [6.88, 9.62, 13.51], [6.91, 12.01, 13.52], [8.0, 8.81, 15.48], [3.5, 9.62, 15.48], [7.98, 6.41, 15.48], [3.53, 12.03, 15.49], [6.92, 12.03, 17.45], [6.88, 9.62, 17.46], [4.59, 6.41, 17.46], [4.61, 8.81, 17.46], [3.52, 12.01, 19.42], [7.98, 6.41, 19.43], [3.5, 9.62, 19.43], [8.01, 8.82, 19.43], [4.62, 8.82, 21.39], [4.59, 6.41, 21.4], [6.88, 9.62, 21.4], [6.91, 12.01, 21.41], [8.0, 8.81, 23.36], [3.5, 9.62, 23.37], [7.98, 6.41, 23.37], [3.53, 12.03, 23.38], [6.88, 12.07, 25.38], [6.9, 9.68, 25.31], [4.61, 6.46, 25.32], [4.64, 8.86, 25.35], [3.43, 12.07, 27.43], [1.41, 6.37, 27.27], [3.53, 9.66, 27.32], [8.12, 8.76, 27.16], [4.75, 8.62, 29.14], [4.26, 6.33, 28.74], [7.05, 9.33, 29.2], [6.78, 11.68, 29.32], [4.58, 10.06, 42.82], [2.56, 9.35, 43.18], [2.53, 9.52, 40.9], [4.55, 10.24, 40.66], [4.57, 10.11, 38.46], [2.56, 9.38, 38.64], [2.54, 9.46, 36.45], [4.5, 10.36, 36.23], [4.6, 10.23, 33.99], [2.61, 9.42, 34.19], [2.32, 9.56, 31.98], [4.42, 10.4, 31.85], [3.46, 0.09, 42.82], [3.85, 12.2, 43.18], [3.82, 12.37, 40.9], [3.43, 0.26, 40.66], [3.45, 0.14, 38.46], [3.85, 12.23, 38.64], [3.76, 12.51, 36.44], [3.36, 0.48, 36.23], [3.38, 0.4, 34.02], [3.81, 12.32, 34.24], [3.75, 12.44, 32.09], [3.3, 0.5, 31.74], [8.61, 11.49, 42.82], [6.59, 10.78, 43.18], [6.56, 10.95, 40.9], [8.58, 11.66, 40.66], [8.6, 11.54, 38.46], [6.59, 10.81, 38.64], [6.5, 11.14, 36.46], [8.59, 11.57, 36.23], [8.57, 11.53, 34.03], [6.51, 11.1, 34.26], [6.47, 11.31, 32.0], [8.51, 11.85, 31.89], [4.75, 2.94, 42.82], [2.73, 2.23, 43.18], [2.7, 2.4, 40.9], [4.71, 3.11, 40.66], [4.74, 2.99, 38.46], [2.73, 2.26, 38.64], [2.64, 2.62, 36.45], [4.74, 3.03, 36.2], [4.74, 3.07, 34.0], [2.64, 2.55, 34.25], [2.68, 2.49, 32.0], [4.6, 3.3, 31.75], [0.72, 1.51, 42.82], [5.47, 0.81, 43.18], [5.44, 0.97, 40.9], [0.68, 1.69, 40.66], [0.71, 1.57, 38.46], [5.47, 0.83, 38.64], [5.46, 0.92, 36.46], [0.63, 1.86, 36.28], [0.71, 1.62, 34.1], [5.47, 0.87, 34.23], [5.36, 1.22, 32.03], [0.62, 1.83, 31.99], [6.03, 5.79, 42.82], [4.02, 5.08, 43.18], [3.99, 5.25, 40.9], [6.0, 5.96, 40.66], [6.03, 5.84, 38.46], [4.02, 5.11, 38.64], [4.02, 5.21, 36.46], [5.97, 6.11, 36.17], [5.97, 6.05, 33.91], [4.02, 5.15, 34.22], [3.99, 5.43, 32.0], [5.96, 6.13, 31.62], [2.0, 4.36, 42.82], [6.76, 3.66, 43.18], [6.73, 3.82, 40.9], [1.97, 4.54, 40.66], [2.0, 4.41, 38.46], [6.76, 3.68, 38.64], [6.66, 3.98, 36.46], [1.89, 4.78, 36.3], [1.96, 4.64, 34.12], [6.75, 3.85, 34.2], [6.56, 3.98, 32.02], [1.88, 4.66, 32.07], [7.32, 8.64, 42.82], [5.31, 7.93, 43.18], [5.27, 8.1, 40.9], [7.29, 8.81, 40.66], [7.31, 8.69, 38.46], [5.31, 7.96, 38.64], [5.23, 8.22, 36.45], [7.21, 9.03, 36.21], [7.25, 8.94, 33.99], [5.25, 8.12, 34.17], [5.39, 8.37, 31.86], [7.54, 8.58, 30.78], [3.29, 7.21, 42.82], [1.28, 6.5, 43.18], [8.01, 6.67, 40.9], [3.26, 7.39, 40.66], [3.28, 7.26, 38.46], [1.28, 6.53, 38.64], [7.96, 6.89, 36.45], [3.29, 7.32, 36.22], [3.28, 7.28, 34.0], [7.97, 6.78, 34.14], [7.95, 6.85, 31.86], [3.31, 7.58, 31.89]], "relaxed_positions_A": [[3.43, 2.43, 7.22], [5.29, 3.4, 8.23], [3.07, 0.43, 8.26], [5.69, 5.7, 7.62], [2.34, 5.48, 9.55], [2.54, 2.91, 9.36], [9.13, 12.81, 9.57], [6.88, 2.39, 9.62], [5.7, 5.61, 11.55], [5.8, 12.8, 11.48], [5.72, 3.22, 11.53], [3.46, 2.4, 11.56], [6.8, 2.41, 13.5], [6.77, 0.0, 13.51], [2.3, 3.21, 13.51], [2.32, 5.6, 13.52], [3.41, 2.4, 15.48], [5.68, 3.21, 15.48], [3.39, 0.0, 15.48], [5.71, 5.62, 15.49], [2.33, 5.62, 17.45], [2.3, 3.21, 17.46], [6.77, 0.0, 17.46], [6.8, 2.4, 17.46], [5.7, 5.6, 19.42], [3.39, 0.0, 19.43], [5.68, 3.21, 19.43], [3.42, 2.41, 19.43], [6.8, 2.41, 21.39], [6.77, 0.0, 21.4], [2.3, 3.21, 21.4], [2.32, 5.6, 21.41], [3.41, 2.4, 23.36], [5.68, 3.21, 23.37], [3.39, 0.0, 23.37], [5.71, 5.62, 23.38], [2.39, 5.57, 25.28], [2.25, 3.16, 25.32], [9.16, 12.8, 25.36], [6.76, 2.37, 25.35], [5.84, 5.58, 27.21], [5.74, 12.8, 27.42], [5.54, 3.21, 27.24], [3.3, 2.4, 27.33], [6.61, 2.64, 29.29], [6.2, 0.31, 29.17], [2.29, 3.16, 29.42], [2.18, 5.65, 29.46], [8.02, 8.85, 7.22], [3.1, 9.81, 8.23], [7.66, 6.84, 8.26], [3.5, 12.11, 7.62], [6.93, 11.89, 9.55], [7.13, 9.32, 9.36], [4.54, 6.4, 9.57], [4.7, 8.8, 9.62], [3.52, 12.02, 11.55], [1.21, 6.39, 11.48], [3.53, 9.63, 11.53], [8.05, 8.81, 11.56], [4.62, 8.82, 13.5], [4.59, 6.41, 13.51], [6.88, 9.62, 13.51], [6.91, 12.01, 13.52], [8.0, 8.81, 15.48], [3.5, 9.62, 15.48], [7.98, 6.41, 15.48], [3.53, 12.03, 15.49], [6.92, 12.03, 17.45], [6.88, 9.62, 17.46], [4.59, 6.41, 17.46], [4.61, 8.81, 17.46], [3.52, 12.01, 19.42], [7.98, 6.41, 19.43], [3.5, 9.62, 19.43], [8.01, 8.82, 19.43], [4.62, 8.82, 21.39], [4.59, 6.41, 21.4], [6.88, 9.62, 21.4], [6.91, 12.01, 21.41], [8.0, 8.81, 23.36], [3.5, 9.62, 23.37], [7.98, 6.41, 23.37], [3.53, 12.03, 23.38], [6.88, 12.05, 25.38], [6.89, 9.66, 25.32], [4.62, 6.45, 25.33], [4.63, 8.86, 25.35], [3.41, 12.08, 27.44], [1.44, 6.36, 27.32], [3.5, 9.67, 27.33], [8.09, 8.74, 27.18], [4.69, 8.63, 29.15], [4.22, 6.34, 28.7], [7.0, 9.35, 29.19], [6.75, 11.69, 29.32], [4.6, 9.93, 42.83], [2.59, 9.22, 43.19], [2.55, 9.39, 40.91], [4.57, 10.1, 40.67], [4.59, 9.98, 38.47], [2.59, 9.25, 38.66], [2.46, 9.65, 36.45], [4.48, 10.35, 36.25], [4.62, 10.2, 34.0], [2.58, 9.49, 34.17], [2.27, 9.56, 32.0], [4.4, 10.41, 31.88], [3.48, -0.05, 42.83], [3.87, 12.07, 43.19], [3.84, 12.23, 40.91], [3.45, 0.13, 40.67], [3.47, 0.01, 38.47], [3.87, 12.09, 38.66], [3.76, 12.5, 36.47], [3.37, 0.38, 36.25], [3.32, 0.37, 34.04], [3.75, 12.27, 34.23], [3.75, 12.47, 32.12], [3.31, 0.47, 31.69], [8.63, 11.35, 42.83], [6.62, 10.64, 43.19], [6.58, 10.81, 40.91], [8.6, 11.53, 40.67], [8.62, 11.4, 38.47], [6.62, 10.67, 38.66], [6.49, 11.09, 36.5], [8.51, 11.78, 36.27], [8.5, 11.56, 34.06], [6.48, 11.06, 34.28], [6.47, 11.34, 32.04], [8.54, 11.81, 31.88], [4.77, 2.8, 42.83], [2.75, 2.1, 43.19], [2.72, 2.26, 40.91], [4.73, 2.98, 40.67], [4.76, 2.86, 38.47], [2.75, 2.12, 38.66], [2.66, 2.53, 36.48], [4.65, 3.24, 36.25], [4.76, 3.03, 34.02], [2.66, 2.58, 34.23], [2.76, 2.41, 32.0], [4.6, 3.32, 31.81], [0.74, 1.38, 42.83], [5.5, 0.67, 43.19], [5.46, 0.84, 40.91], [0.7, 1.55, 40.67], [0.73, 1.43, 38.47], [5.5, 0.7, 38.66], [5.38, 1.11, 36.48], [0.63, 1.84, 36.32], [0.74, 1.61, 34.17], [5.43, 0.9, 34.24], [5.37, 1.17, 32.05], [0.65, 1.83, 32.06], [6.06, 5.65, 42.83], [4.04, 4.95, 43.19], [4.01, 5.11, 40.91], [6.02, 5.83, 40.67], [6.05, 5.7, 38.47], [4.04, 4.97, 38.66], [3.95, 5.39, 36.48], [5.95, 6.11, 36.21], [5.96, 5.93, 33.94], [4.03, 5.13, 34.24], [3.87, 5.54, 32.04], [5.9, 6.14, 31.66], [2.03, 4.23, 42.83], [6.78, 3.52, 43.19], [6.75, 3.69, 40.91], [1.99, 4.4, 40.67], [2.02, 4.28, 38.47], [6.78, 3.55, 38.66], [6.63, 3.98, 36.49], [1.91, 4.65, 36.35], [1.96, 4.72, 34.18], [6.77, 3.81, 34.26], [6.56, 3.96, 32.08], [1.89, 4.61, 32.14], [7.34, 8.5, 42.83], [5.33, 7.79, 43.19], [5.29, 7.96, 40.91], [7.31, 8.68, 40.67], [7.34, 8.55, 38.47], [5.33, 7.82, 38.66], [5.22, 8.23, 36.46], [7.23, 8.93, 36.23], [7.22, 8.92, 34.0], [5.22, 8.07, 34.17], [5.33, 8.4, 31.9], [7.47, 8.68, 30.83], [3.31, 7.08, 42.83], [1.3, 6.37, 43.19], [8.04, 6.54, 40.91], [3.28, 7.25, 40.67], [3.31, 7.13, 38.47], [1.3, 6.4, 38.66], [7.95, 6.83, 36.48], [3.21, 7.51, 36.26], [3.25, 7.26, 34.06], [7.92, 6.81, 34.12], [7.85, 6.89, 31.88], [3.22, 7.61, 31.95]], "largest_force_eV_per_A": 0.073}, "run_times": ["structure search with the learned potential PET-MAD and D3 (204 atoms): 355 s on 16 vCPUs (AMD EPYC).", "r²SCAN+rVV10 potentials and edges of a bulk crystal in our DFT code (8 atoms): 7 s on 16 vCPUs (AMD EPYC).", "HSE06 band edges of a bulk crystal in our DFT code (8 atoms): 10 s on 16 vCPUs (AMD EPYC).", "r²SCAN+rVV10 relaxation of a slab in our DFT code, 4 runs (96 to 204 atoms): 197 to 3,744 s each on 16 vCPUs (AMD EPYC, Intel Xeon).", "r²SCAN+rVV10 single point of a slab in our DFT code (204 atoms): 1,046 s on 60 vCPUs (Intel Xeon).", "r²SCAN+rVV10 single point of a slab in our DFT code, 2 runs (96 to 108 atoms): 148 to 234 s each on 16 vCPUs (AMD EPYC)."]}